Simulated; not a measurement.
{"material": "Pm-3m Sr₃BiN(110) on I4₁/amd TiO₂(101)", "family": "junctions of semiconductors and insulators", "design": {"substrate": "TiO2 I4_1/amd", "film": "Sr3BiN", "fit": 1}, "method": "One abrupt interface between two stoichiometric slabs in vacuum, at 0 K, with the film strained to the substrate. Indices are on the axes of each space group's standard setting. Each crystal was relaxed beforehand in r²SCAN+rVV10 in VASP. The learned potential PET-MAD ranked its faces and endings, and with D3 chose the arrangement, and but for magnetic metals and some other magnets set the film's thinning and inner displacements and each slab's far face, which DFT holds as they are. r²SCAN+rVV10 in our DFT code (PAW, 480 eV, dipole correction) relaxed up to 6 Å on each side of the interface, and the same atoms of each slab alone, for up to three pairs of endings. The values are those of the pair with the highest work of separation less the cost of its two cuts, which is the potential's less what the bare slabs gain in DFT. Band edges are those of the unstrained bulk crystals in HSE06, plus any spin–orbit shift, lined up by the atoms' potentials in each slab's middle, and followed to the interface along any field there. The spin–orbit shifts of Sr₃BiN are HSE06's own, on that build. They're how far the whole zone's edges move, against the mean potential, when the coupling is turned on.", "check_against_measurements": {"summary": "The valence offsets were compared with published measurements on 103 pairs, whatever face was measured, and the conduction offsets on 40, many of them derived from measured gaps. They were 0.91 and 0.93 eV off (root mean square). Half of the valence offsets were within 0.38 eV, but 19 missed by over 1 eV, and the worst by 3.9 eV. Sorted afterwards, those with a face that is said to be made neutral by a partly filled plane, or with a warning of a field, did no better than predicting no change, and those with a gap of over 6 eV were about 1.2 eV off. The work and the dipole are unchecked. About a fifth of the library was added after this comparison: most of its magnets, ordered alloys and semimetals, every crystal of over 24 atoms, and those with Pr, Nd or a noble gas.", "properties": {"valence offset": {"bar": "missed, with a mean error in a change of 0.92 eV, against a bar of 0.35 and 1.76 for predicting no change", "least_change_taken_as_resolved": "0.95 eV"}, "conduction offset": {"bar": "missed, with a mean error in a change of 0.70 eV, against a bar of 0.35 and 1.42 for predicting no change", "least_change_taken_as_resolved": "0.95 eV"}}}, "known_limit": "Our DFT code often warns that a k-mesh, which is shifted off Γ, lacks the crystal's symmetry. For 107 bulk crystals with that warning, the HSE06 gaps were within 0.1 eV of VASP's. Its effect on the slabs is untested.", "warnings": ["Nothing tests how far the two crystals would react in time, or whether this interface could be grown. Other faces, endings or oxygen contents can give very different values."], "caution": "Some of these results are doubtful; see the notes after them.", "substrate": {"formula": "TiO2", "space_group": "I4_1/amd", "lattice_lengths_A": [3.785, 3.785, 9.516], "face": "(101)", "cells_in_the_ending": 1, "outer_planes_before_relaxing": "O, TiO at 0.8 Å, TiO at 1.5 Å, O at 2.3 Å", "on_the_relaxed_bare_face": "each element's outermost atom lies at a depth of 0.0 Å for O and 0.8 Å for Ti", "hse06_gap_eV": 3.59, "r2scan_rvv10_gap_without_spin_orbit_coupling_eV": 2.48, "spin_orbit_coupling_included": false, "bare_ionisation_energy_eV": 8.53, "bare_electron_affinity_eV": 4.94}, "film": {"formula": "Sr3BiN", "space_group": "Pm-3m", "lattice_lengths_A": [5.209, 5.209, 5.209], "face": "(110)", "cells_in_the_ending": 1, "outer_planes_before_relaxing": "Sr, SrBiN at 1.8 Å (the cut goes through a plane of Sr₂, and leaves it partly filled, with Sr)", "on_the_relaxed_bare_face": "each element's outermost atom lies at a depth of 0.0 Å for Sr, 1.4 Å for N and 1.5 Å for Bi", "note": "The lattice lengths are the unstrained crystal's, and the bare levels the strained film's.", "hse06_gap_eV": 0.58, "r2scan_rvv10_gap_without_spin_orbit_coupling_eV": 0.55, "spin_orbit_coupling_included": true, "bare_ionisation_energy_eV": 1.86, "bare_electron_affinity_eV": 1.29}, "fit": "2 cells of Sr₃BiN(110) on 4 of TiO₂(101), with [1-10] along [010], in 77.5 Å² and 204 atoms; the film is strained by +2.8% and −1.7% in the plane and −0.1% along its normal", "values": {"valence_offset_eV": null, "conduction_offset_eV": null, "work_of_separation_J_per_m2": 0.93, "shortest_distance_across_A": 2.42, "interface_dipole_eV": null, "alignment": null}, "standard_errors": {"valence_offset_eV": null, "conduction_offset_eV": null, "interface_dipole_eV": null}, "definitions": {"valence_offset_eV": "The film's valence edge less the substrate's.", "conduction_offset_eV": "The film's conduction edge less the substrate's.", "work_of_separation_J_per_m2": "The energy to part the interface into two relaxed slabs, with the film still strained.", "shortest_distance_across_A": "The shortest distance between an atom of the substrate and one of the film.", "interface_dipole_eV": "How far joining raises the film's levels against the substrate's, from where a common vacuum level puts them.", "standard_errors": "Rough allowances for tied endings, a field in a slab, charge in r²SCAN's bands or a semimetal's gap on the k-mesh. They aren't statistical, and leave out the method's own error."}, "search": ["the learned potential PET-MAD, with D3's dispersion, relaxed 32 placings, and has a work of separation of 1.00 J/m² for this one", "TiO₂ ends, before relaxing and in one cell of its face, in O, TiO at 0.8 Å, TiO at 1.5 Å, O at 2.3 Å", "Sr₃BiN ends, before relaxing and in one cell of its face, in Sr, SrBiN at 1.8 Å (the cut goes through a plane of Sr₂, and leaves it partly filled, with Sr)"], "other_endings": [], "bonding": "shortest distance across 2.42 Å (Sr–O, the film's atom first); contacts within 1.17 times their covalent radii and 0.7 Å of both atoms' shortest: Sr–O 9.0 per nm² at 2.42–2.70 Å", "structure": {"cell_A": [[-7.571, 0.0, 0.0], [0.0, -10.242, 0.0], [0.0, 0.0, 56.0]], "symbols": "O Ti O O Ti O O Ti O O Ti O O Ti O O Ti O O Ti O O Ti O O Ti O O Ti O O Ti O O Ti O O Ti O O Ti O O Ti O O Ti O O Ti O O Ti O O Ti O O Ti O O Ti O O Ti O O Ti O O Ti O O Ti O O Ti O O Ti O O Ti O O Ti O O Ti O O Ti O O Ti O O Ti O O Ti O O Ti O O Ti O O Ti O O Ti O O Ti O O Ti O O Ti O O Ti O O Ti O O Ti O O Ti O O Ti O O Ti O O Ti O Sr Sr Bi N Sr Sr Sr Bi N Sr Sr Sr Bi N Sr Sr Sr Bi N Sr Sr Sr Bi N Sr Sr Sr Bi N Sr Sr Sr Bi N Sr Sr Sr Bi N Sr Sr Sr Bi N Sr Sr Sr Bi N Sr Sr Sr Bi N Sr Sr Sr Bi N Sr", "substrate_atoms": 144, "positions_from_the_learned_potential_A": [[-5.68, -4.17, 6.65], [-5.68, -2.56, 7.51], [-3.79, -2.06, 7.29], [-5.68, -0.61, 8.06], [-3.79, -0.23, 8.08], [-5.68, -3.5, 9.02], [-3.79, -0.62, 10.11], [-5.67, -3.98, 10.91], [-3.79, -3.58, 11.04], [-5.68, -2.1, 11.59], [-3.79, -1.74, 11.74], [-5.68, -5.01, 12.47], [-3.79, -2.07, 13.64], [-3.79, -0.22, 14.38], [-3.79, -4.98, 14.52], [-5.68, -3.5, 15.11], [-3.79, -3.13, 15.26], [-3.79, -1.29, 15.99], [-3.79, -3.47, 17.16], [-3.79, -1.62, 17.89], [-5.68, -1.26, 18.04], [-5.68, -4.9, 18.63], [-3.79, -4.53, 18.77], [-3.79, -2.69, 19.51], [-3.79, -4.87, 20.68], [-3.79, -3.02, 21.41], [-5.68, -2.7, 21.6], [-3.79, -1.18, 22.13], [-5.67, -0.79, 22.21], [-3.76, -4.18, 23.08], [-5.7, -1.31, 24.15], [-3.79, -4.6, 25.08], [-5.68, -4.2, 25.06], [-3.8, -2.75, 25.89], [-5.68, -2.29, 25.63], [-5.77, -0.74, 26.62], [-1.9, -4.17, 6.65], [-1.9, -2.56, 7.51], [-0.0, -2.06, 7.29], [-1.9, -0.61, 8.06], [-0.01, -0.23, 8.08], [-1.89, -3.5, 9.02], [-0.0, -0.62, 10.11], [-1.89, -3.98, 10.91], [-7.57, -3.58, 11.04], [-1.89, -2.1, 11.59], [-0.0, -1.74, 11.74], [-1.89, -5.01, 12.47], [-0.0, -2.07, 13.64], [-0.0, -0.22, 14.38], [-0.0, -4.98, 14.52], [-1.89, -3.5, 15.11], [-0.0, -3.13, 15.26], [-0.0, -1.29, 15.99], [-0.0, -3.47, 17.16], [-0.0, -1.62, 17.89], [-1.89, -1.26, 18.04], [-1.89, -4.9, 18.63], [-0.0, -4.53, 18.77], [-0.0, -2.69, 19.51], [-0.0, -4.87, 20.68], [-0.0, -3.02, 21.41], [-1.89, -2.69, 21.57], [-7.57, -1.19, 22.12], [-1.88, -0.8, 22.19], [-0.04, -4.15, 23.06], [-1.9, -1.34, 24.11], [-7.57, -4.55, 24.92], [-1.9, -4.25, 25.21], [-0.02, -2.82, 25.96], [-1.93, -2.23, 25.64], [-1.85, -0.61, 26.49], [-3.79, -9.29, 6.65], [-3.79, -7.68, 7.51], [-1.89, -7.18, 7.29], [-3.79, -5.73, 8.06], [-1.9, -5.35, 8.08], [-3.79, -8.62, 9.02], [-1.89, -5.74, 10.11], [-3.78, -9.1, 10.91], [-1.89, -8.7, 11.04], [-3.79, -7.22, 11.59], [-1.89, -6.86, 11.74], [-3.79, -10.13, 12.47], [-1.89, -7.19, 13.64], [-1.89, -5.34, 14.38], [-1.89, -10.1, 14.52], [-3.79, -8.62, 15.11], [-1.89, -8.26, 15.26], [-1.89, -6.41, 15.99], [-1.89, -8.59, 17.16], [-1.89, -6.74, 17.89], [-3.79, -6.38, 18.04], [-3.79, -10.02, 18.63], [-1.89, -9.65, 18.77], [-1.89, -7.81, 19.51], [-1.89, -9.99, 20.68], [-1.89, -8.14, 21.41], [-3.78, -7.84, 21.61], [-1.89, -6.31, 22.11], [-3.78, -5.89, 22.22], [-1.85, -9.29, 23.07], [-3.79, -6.44, 24.15], [-1.9, -9.68, 24.98], [-3.79, -9.37, 25.14], [-1.87, -7.86, 25.82], [-3.76, -7.39, 25.64], [-3.89, -5.82, 26.57], [-0.0, -9.29, 6.65], [-0.0, -7.68, 7.51], [-5.68, -7.18, 7.29], [-0.0, -5.73, 8.06], [-5.69, -5.35, 8.08], [-0.0, -8.62, 9.02], [-5.68, -5.74, 10.11], [-7.57, -9.1, 10.91], [-5.68, -8.7, 11.04], [-0.0, -7.22, 11.59], [-5.68, -6.86, 11.74], [-0.0, -10.13, 12.47], [-5.68, -7.19, 13.64], [-5.68, -5.34, 14.38], [-5.68, -10.1, 14.52], [-0.0, -8.62, 15.11], [-5.68, -8.26, 15.26], [-5.68, -6.41, 15.99], [-5.68, -8.59, 17.16], [-5.68, -6.74, 17.89], [-0.0, -6.38, 18.04], [-0.0, -10.02, 18.63], [-5.68, -9.65, 18.77], [-5.68, -7.81, 19.51], [-5.68, -9.99, 20.68], [-5.68, -8.14, 21.41], [-7.57, -7.81, 21.57], [-5.67, -6.3, 22.11], [-7.56, -5.94, 22.16], [-5.71, -9.29, 23.11], [-7.56, -6.43, 24.08], [-5.66, -9.71, 25.03], [-7.55, -9.35, 25.26], [-5.67, -7.92, 25.98], [-7.54, -7.34, 25.58], [-7.42, -5.77, 26.49], [-3.96, -9.27, 49.35], [-1.52, -6.71, 48.07], [-5.48, -6.71, 47.8], [-2.05, -9.28, 47.99], [-7.31, -9.28, 46.25], [-3.53, -9.28, 45.96], [-5.55, -6.72, 44.27], [-1.77, -6.72, 44.27], [-5.55, -9.28, 44.27], [-3.66, -9.28, 42.43], [-7.45, -9.28, 42.43], [-1.77, -6.72, 40.59], [-5.55, -6.72, 40.59], [-1.77, -9.28, 40.59], [-7.45, -9.28, 38.75], [-3.66, -9.28, 38.75], [-5.55, -6.72, 36.91], [-1.77, -6.72, 36.91], [-5.55, -9.28, 36.91], [-3.66, -9.28, 35.07], [-7.45, -9.28, 35.07], [-1.79, -6.72, 33.22], [-5.5, -6.7, 33.35], [-1.76, -9.27, 33.36], [-7.29, -9.23, 31.44], [-3.64, -9.17, 31.14], [-5.33, -6.61, 28.78], [-1.64, -6.8, 29.78], [-5.69, -9.27, 29.56], [-0.07, -9.67, 27.98], [-3.96, -4.15, 49.35], [-1.52, -1.59, 48.07], [-5.48, -1.59, 47.8], [-2.05, -4.16, 47.99], [-7.31, -4.16, 46.25], [-3.53, -4.16, 45.96], [-5.55, -1.59, 44.27], [-1.77, -1.59, 44.27], [-5.55, -4.16, 44.27], [-3.66, -4.16, 42.43], [-7.45, -4.16, 42.43], [-1.77, -1.59, 40.59], [-5.55, -1.59, 40.59], [-1.77, -4.16, 40.59], [-7.45, -4.16, 38.75], [-3.66, -4.16, 38.75], [-5.55, -1.59, 36.91], [-1.77, -1.59, 36.91], [-5.55, -4.16, 36.91], [-3.66, -4.16, 35.07], [-7.45, -4.16, 35.07], [-1.84, -1.58, 33.23], [-5.5, -1.59, 33.33], [-1.76, -4.17, 33.34], [-7.25, -4.15, 31.53], [-3.61, -4.24, 31.16], [-5.08, -1.54, 29.12], [-1.7, -1.63, 29.93], [-5.73, -4.11, 29.53], [-0.29, -4.13, 28.25]], "relaxed_positions_A": [[-5.68, -4.17, 6.65], [-5.68, -2.56, 7.51], [-3.79, -2.06, 7.29], [-5.68, -0.61, 8.06], [-3.79, -0.23, 8.08], [-5.68, -3.5, 9.02], [-3.79, -0.62, 10.11], [-5.67, -3.98, 10.91], [-3.79, -3.58, 11.04], [-5.68, -2.1, 11.59], [-3.79, -1.74, 11.74], [-5.68, -5.01, 12.47], [-3.79, -2.07, 13.64], [-3.79, -0.22, 14.38], [-3.79, -4.98, 14.52], [-5.68, -3.5, 15.11], [-3.79, -3.13, 15.26], [-3.79, -1.29, 15.99], [-3.79, -3.47, 17.16], [-3.79, -1.62, 17.89], [-5.68, -1.26, 18.04], [-5.68, -4.9, 18.63], [-3.79, -4.53, 18.77], [-3.79, -2.69, 19.51], [-3.79, -4.87, 20.68], [-3.79, -3.02, 21.41], [-5.68, -2.68, 21.58], [-3.79, -1.18, 22.14], [-5.68, -0.8, 22.23], [-3.76, -4.16, 23.08], [-5.7, -1.27, 24.17], [-3.79, -4.58, 25.04], [-5.69, -4.18, 25.09], [-3.8, -2.73, 25.88], [-5.68, -2.26, 25.66], [-5.77, -0.74, 26.66], [-1.9, -4.17, 6.65], [-1.9, -2.56, 7.51], [-0.0, -2.06, 7.29], [-1.9, -0.61, 8.06], [-0.01, -0.23, 8.08], [-1.89, -3.5, 9.02], [-0.0, -0.62, 10.11], [-1.89, -3.98, 10.91], [-7.57, -3.58, 11.04], [-1.89, -2.1, 11.59], [0.0, -1.74, 11.74], [-1.89, -5.01, 12.47], [0.0, -2.07, 13.64], [0.0, -0.22, 14.38], [0.0, -4.98, 14.52], [-1.89, -3.5, 15.11], [0.0, -3.13, 15.26], [0.0, -1.29, 15.99], [0.0, -3.47, 17.16], [0.0, -1.62, 17.89], [-1.89, -1.26, 18.04], [-1.89, -4.9, 18.63], [0.0, -4.53, 18.77], [0.0, -2.69, 19.51], [0.0, -4.87, 20.68], [0.0, -3.02, 21.41], [-1.9, -2.67, 21.55], [-7.57, -1.19, 22.13], [-1.89, -0.81, 22.21], [-0.04, -4.14, 23.06], [-1.89, -1.32, 24.14], [-7.57, -4.53, 24.92], [-1.9, -4.23, 25.24], [-0.02, -2.81, 25.97], [-1.94, -2.2, 25.68], [-1.86, -0.59, 26.51], [-3.79, -9.29, 6.65], [-3.79, -7.68, 7.51], [-1.89, -7.18, 7.29], [-3.79, -5.73, 8.06], [-1.9, -5.35, 8.08], [-3.79, -8.62, 9.02], [-1.89, -5.74, 10.11], [-3.78, -9.1, 10.91], [-1.89, -8.7, 11.04], [-3.79, -7.22, 11.59], [-1.89, -6.86, 11.74], [-3.79, -10.13, 12.47], [-1.89, -7.19, 13.64], [-1.89, -5.34, 14.38], [-1.89, -10.1, 14.52], [-3.79, -8.62, 15.11], [-1.89, -8.26, 15.26], [-1.89, -6.41, 15.99], [-1.89, -8.59, 17.16], [-1.89, -6.74, 17.89], [-3.79, -6.38, 18.04], [-3.79, -10.02, 18.63], [-1.89, -9.65, 18.77], [-1.89, -7.81, 19.51], [-1.89, -9.99, 20.68], [-1.89, -8.14, 21.41], [-3.79, -7.82, 21.59], [-1.9, -6.31, 22.12], [-3.78, -5.91, 22.23], [-1.85, -9.27, 23.07], [-3.79, -6.42, 24.16], [-1.91, -9.66, 24.97], [-3.79, -9.35, 25.17], [-1.87, -7.84, 25.81], [-3.77, -7.37, 25.66], [-3.9, -5.8, 26.56], [-0.0, -9.29, 6.65], [-0.0, -7.68, 7.51], [-5.68, -7.18, 7.29], [-0.0, -5.73, 8.06], [-5.69, -5.35, 8.08], [-0.0, -8.62, 9.02], [-5.68, -5.74, 10.11], [-7.57, -9.1, 10.91], [-5.68, -8.7, 11.04], [0.0, -7.22, 11.59], [-5.68, -6.86, 11.74], [0.0, -10.13, 12.47], [-5.68, -7.19, 13.64], [-5.68, -5.34, 14.38], [-5.68, -10.1, 14.52], [0.0, -8.62, 15.11], [-5.68, -8.26, 15.26], [-5.68, -6.41, 15.99], [-5.68, -8.59, 17.16], [-5.68, -6.74, 17.89], [0.0, -6.38, 18.04], [0.0, -10.02, 18.63], [-5.68, -9.65, 18.77], [-5.68, -7.81, 19.51], [-5.68, -9.99, 20.68], [-5.68, -8.14, 21.41], [-7.57, -7.8, 21.55], [-5.68, -6.31, 22.12], [-7.57, -5.94, 22.18], [-5.72, -9.26, 23.11], [-7.57, -6.4, 24.09], [-5.66, -9.68, 25.0], [-7.56, -9.33, 25.29], [-5.68, -7.9, 25.98], [-7.56, -7.33, 25.6], [-7.43, -5.76, 26.49], [-3.91, -9.28, 49.37], [-1.47, -6.72, 48.09], [-5.43, -6.72, 47.82], [-2.0, -9.29, 48.01], [-7.26, -9.29, 46.28], [-3.49, -9.29, 45.99], [-5.51, -6.73, 44.29], [-1.72, -6.73, 44.29], [-5.51, -9.29, 44.29], [-3.61, -9.29, 42.45], [-7.4, -9.29, 42.45], [-1.72, -6.73, 40.61], [-5.51, -6.73, 40.61], [-1.72, -9.29, 40.61], [-7.4, -9.29, 38.77], [-3.61, -9.29, 38.77], [-5.51, -6.73, 36.93], [-1.72, -6.73, 36.93], [-5.51, -9.29, 36.93], [-3.61, -9.29, 35.09], [-7.4, -9.29, 35.09], [-1.75, -6.73, 33.24], [-5.47, -6.72, 33.35], [-1.71, -9.28, 33.36], [-7.31, -9.25, 31.44], [-3.64, -9.19, 31.17], [-5.29, -6.54, 28.75], [-1.64, -6.83, 29.77], [-5.69, -9.32, 29.61], [-0.06, -9.69, 27.96], [-3.91, -4.16, 49.37], [-1.47, -1.6, 48.09], [-5.43, -1.6, 47.82], [-2.0, -4.17, 48.01], [-7.26, -4.17, 46.28], [-3.49, -4.17, 45.99], [-5.51, -1.61, 44.29], [-1.72, -1.61, 44.29], [-5.51, -4.17, 44.29], [-3.61, -4.17, 42.45], [-7.4, -4.17, 42.45], [-1.72, -1.61, 40.61], [-5.51, -1.61, 40.61], [-1.72, -4.17, 40.61], [-7.4, -4.17, 38.77], [-3.61, -4.17, 38.77], [-5.51, -1.61, 36.93], [-1.72, -1.61, 36.93], [-5.51, -4.17, 36.93], [-3.61, -4.17, 35.09], [-7.4, -4.17, 35.09], [-1.79, -1.6, 33.24], [-5.47, -1.6, 33.32], [-1.72, -4.18, 33.33], [-7.24, -4.16, 31.53], [-3.6, -4.24, 31.19], [-5.1, -1.56, 29.13], [-1.69, -1.64, 29.9], [-5.74, -4.12, 29.53], [-0.32, -4.15, 28.23]], "largest_force_eV_per_A": 0.018}, "notes_on_the_results": {"warnings": ["The slab of TiO₂ carries a field. The values are less sure for that.", "Sr₃BiN's bare levels, and so the dipole, are those of its partly filled plane, and may be far from a real surface's. So may the line-up, where the crystals hardly bond.", "The comparison with measurements had no search of the whole zone, and took every spin–orbit shift from r²SCAN, so it doesn't test how the edges of Sr₃BiN are found here."], "why_null": "Values of valence_offset_eV, conduction_offset_eV, interface_dipole_eV and alignment that aren't known to be sound are left out."}, "run_times": ["structure search with the learned potential PET-MAD and D3 (204 atoms): 419 s on 16 vCPUs (AMD EPYC).", "r²SCAN+rVV10 potentials and edges of a bulk crystal in our DFT code, 2 runs (5 to 6 atoms): 5 to 7 s each on 16 vCPUs (AMD EPYC, Intel Xeon).", "HSE06 band edges of a bulk crystal in our DFT code, 2 runs (5 to 6 atoms): 6 to 8 s each on 16 vCPUs (AMD EPYC).", "r²SCAN+rVV10 relaxation of a slab in our DFT code, 3 runs (60 to 204 atoms): 44 to 644 s each on 16 vCPUs (AMD EPYC, Intel Xeon).", "r²SCAN+rVV10 single point of a slab in our DFT code, 3 runs (60 to 204 atoms): 35 to 379 s each on 16 vCPUs (AMD EPYC, Intel Xeon).", "HSE06 band edges of TiO₂, at listed points and over the zone, in our DFT code (6 atoms): 12 s on 16 vCPUs (AMD EPYC).", "HSE06 band edges of Sr₃BiN, at listed points and over the zone, in our DFT code (5 atoms): 8 s on 16 vCPUs (AMD EPYC).", "HSE06 band edges of Sr₃BiN over the zone, without and with spin–orbit coupling, each started from r²SCAN, in our DFT code (5 atoms): 65 s on 16 vCPUs (Intel Xeon)."]}